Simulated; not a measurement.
{"formula": "YIr3Si2", "space_group": "Imma", "property": "plasma frequency and Fermi velocity", "method": {"name": "r²SCAN", "program": "The DFT code and BoltzTraP2 26.3.1", "known_error": "In our tests on 28 metals, its plasma frequencies missed the measured ones by 13% in the median and were mostly too high, most of all in the magnets Fe and FeSn, at 1.7 and 2.6 times the measured."}, "notes": ["BoltzTraP2 interpolated the bands from 1352 irreducible k-points. The sums over the Fermi surface are at 300 K, without spin–orbit coupling. The plasma frequency is Drude's, unscreened. All electrons are taken to have one mean free path λ, which isn't calculated. Correlations that make electrons heavier are left out."], "structure": {"cell": {"a": 7.168, "b": 9.634, "c": 5.549}, "sites": [["Y", "4e", 0, 0.25, 0.713], ["Ir", "4c", 0.25, 0.25, 0.25], ["Ir", "8f", 0.2824, 0, 0], ["Si", "8h", 0, 0.0788, 0.1975]], "relaxed_in": "r²SCAN", "starting_structure": "a guess, made by putting other elements into another crystal's structure, and relaxing or resizing it with learned potentials"}, "values": {"plasma_frequency_eV": 3.54, "rms_fermi_velocity_1e5_m_per_s": 5.76, "resistivity_times_mean_free_path_1e-16_ohm_m2": 24.8, "lowest_plasma_frequency_eV": 2.42, "highest_plasma_frequency_eV": 5.0, "resistivity_times_mean_free_path_along_best_axis_1e-16_ohm_m2": 14.6, "resistivity_times_mean_free_path_along_worst_axis_1e-16_ohm_m2": 40.8}, "ground_state": {"method": "r²SCAN", "program": "dft", "energy_above_hull_meV_per_atom": 31, "magnetic_order": "none"}, "notes_on_the_results": {"notes": ["The plasma frequency is 5.00 eV along a, 2.57 along c and 2.42 along b, with a root mean square of 3.54. On their own k-mesh, these sums have 0.23 states per eV and atom at the Fermi level.", "The resistivity times λ is 14.6 × 10⁻¹⁶ Ω m² along a, 35.5 along c and 40.8 along b, with a harmonic mean of 24.8."]}, "run_times": {"this_property": ["r²SCAN single point with band energies, 7 runs (12 atoms, 240 k-points): from 9 s (bands at 89 k-points) to 33 s (bands at 1,352 k-points) on 16 vCPUs (AMD EPYC), summing to 2.5 min.", "BoltzTraP2, band interpolation and Boltzmann transport, 4 runs (12 atoms, 4 bands): from 7 s (89 irreducible k-points) to 16 s (1,352 irreducible k-points) on 4 vCPUs (AMD EPYC), summing to 38 s.", "Together these used 43 vCPU-minutes."]}}